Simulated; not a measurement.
{"reaction": "Ru(MeCp)2 + Cl → Ru(cyclo[C(CH2)CHCHCHCH])(MeCp) + HCl", "what": "Abstraction in the gas: Cl takes H from C.", "abbreviations": {"MeCp": "methylcyclopentadienyl, C6H7"}, "about": "One reaction of two uncharged molecules in the gas. The first is a precursor for atomic layer or chemical vapour deposition, a fragment of one or the product of its earlier exchanges, and the other a co-reactant, etchant, by-product or radical that it may meet. Such reactions run where doses overlap, and are only analogues of those on a surface. The reaction was listed by rule, so the same pair may react faster in another way, and its molecules may never have been made. Each is taken as a monomer, though some, such as BH3 and many of Al's, dimerise. Formulas show which atoms are joined, and no multiple bonds.", "method": {"program": "PySCF 2.15.1, in Gaussian basis sets with density fitting. Elements beyond Kr have scalar-relativistic core potentials, and lighter ones no relativity.", "search": "The learned potential OrbMol-v2 searched each molecule's shapes, conformers and spins. It sought the path from random guesses with the bonds half made, and by drawing the free molecules together, and followed each saddle down on both sides. Isomers of one complex are taken to interconvert freely.", "structures": "The lowest few forms of each molecule and the lowest path's saddles were relaxed in ωB97X-D3(BJ), in def2-TZVP with def2-SVP on C and H. So were that path's intermediates, and the reactants' complex and the deepest one where the potential binds them by over 34 kJ/mol, in one whole spin. That functional also gave the harmonic vibrations (by finite differences), the dipoles, the Mayer bond orders and the Hirshfeld charges, whose free atoms are spherical, spin-restricted Hartree–Fock ones.", "energies": "Single points on those structures in def2-TZVPD, with no counterpoise correction. ωB97M-V is the main method, and each molecule has the spin that is lowest in it. Open shells are unrestricted, and so is a singlet saddle, pair's complex or molecule with a partly filled d shell, where ωB97X-D3(BJ) finds that lower. Those states were tested for stability only in that functional, from which the others start. The d⁰ molecules of Cr, Ru and Os were tested too, unless a doubt says otherwise, but are taken as open shells only where all four functionals prefer that by 8 kJ/mol or more, since exact exchange favours it. Other singlet molecules are restricted and untested. r²SCAN has no exact exchange, and usually puts barriers too low. Spin–orbit coupling is left out, but for the levels of free O, OH and halogen atoms, which are from separate first-order PBE0 runs in our DFT code.", "thermal_terms": "Ideal gases at 1 bar, of rigid rotors with unscaled harmonic vibrations, each in one conformer. The entropy of modes under about 100 cm⁻¹ is damped by Grimme's formula. All the methods share these terms.", "rates": "Transition-state theory from the free reactants over each saddle, with Eckart's tunnelling. That is in series with their meeting, as hard spheres 5 Å across, and with the products' parting, by detailed balance with such a meeting (or for a single product, with its falling apart at kT/h). They're forward rates, in the limit of high pressure, with any complex in a steady state. An error of 10 kJ/mol changes one eightfold at 300 °C. The shared entropies' error can be tenfold too, and isn't in the spread."}, "known_errors": ["Against measurements on small molecules, ωB97M-V missed three of our five marks. Its reaction enthalpies are off by 7 kJ/mol on average (8%) in 27 cases with no transition metal, which passed, and by 20 (24%) in 14 with one, which missed. Its 16 rates of abstraction are off threefold on average, which passed. Its 12 other rates are off twentyfold, and their changes between like cases by 106%, which missed. The worst are its only two of transition metals: Ti(NMe2)4 with NH3 is ten million times too slow, for no known reason, and Fe(CO)4 with H2, which changes spin, 20,000 times too fast. Its 20 activation energies are off by 7 kJ/mol (42%), which missed. In that order CCSD(T), which lacks that Ti case, is off by 6%, 16%, elevenfold, eightfold and 21%. Four more cases have no calculated rate. Nearly all the rates are of silanes and germanes, and none is of Mo, W, Ru, Rh or Ir, nor of an exchange between centres, a silylation, an addition to an oxo or a transfer of O.", "In 47 random cases with a rate, most of them small, a separate search from other random starts gave one over ten times higher in 1 (2%), by 300,000 times, and over ten times lower in 2.", "DFT refines only the potential's lowest saddle for a stage, unless that fails. "], "molecules": {"Ru(MeCp)2": {"spin": "singlet", "reacting_bonds": ["C–H 1.10 Å, order 0.96"], "charges_e": ["Ru +0.30", "C -0.11"], "dipole_D": 0.61, "symmetry_number": 2}, "Cl": {"spin": "doublet", "dipole_D": 0.0, "symmetry_number": 1}, "Ru(cyclo[C(CH2)CHCHCHCH])(MeCp)": {"spin": "doublet", "charges_e": ["Ru +0.30"], "dipole_D": 0.42, "symmetry_number": 1}, "HCl": {"spin": "singlet", "reacting_bonds": ["Cl–H 1.28 Å, order 0.99"], "charges_e": ["Cl -0.13"], "dipole_D": 1.26, "symmetry_number": 1}}, "reaction_enthalpy_at_298_K_kJ_mol": {"ωB97M-V": -41.0, "PW6B95-D3(BJ)": -47.0, "PBE0-D3(BJ)": -48.8, "r²SCAN-D4": -63.5, "range": "22.5 kJ/mol, 45% of their mean size", "signs": "agree"}, "of_which_zero_point_kJ_mol": -18.7, "reaction_entropy_at_298_K_J_mol_K": 30.1, "ωB97M-V_reaction_free_energy_at_1_bar_kJ_mol": {"100 °C": -52.3, "200 °C": -55.5, "300 °C": -58.8, "400 °C": -62.1}, "paths": [{"whole_spin": "doublet", "tries": 88, "path": "The lowest found. A lower one may exist.", "stages": [{"no_barrier": "On the potential the free reactants can fall together into the products' complex with no barrier. ωB97X-D3(BJ) single points at 19 places on that approach, from +7 to -29 kJ/mol over those molecules in their lowest spins, show none over 4 kJ/mol, though one between two of them wouldn't show, and that functional and basis tend to bind more than ωB97M-V does."}], "lowest_complexes_found": [{"what": "the reactants' complex", "enthalpy_over_the_free_reactants_at_298_K_kJ_mol": {"ωB97M-V": -102.3, "PW6B95-D3(BJ)": -113.1, "PBE0-D3(BJ)": -110.6, "r²SCAN-D4": -128.4, "range": "26.1 kJ/mol, 23% of their mean size", "signs": "agree"}, "entropy_at_298_K_J_mol_K": -111.4, "parting": ["C–H 1.10 Å, order 0.94"], "forming": ["Cl–H 2.76 Å, order 0.03"], "other_bonds_between_the_two": ["Ru–Cl 2.80 Å, order 0.49"], "charge_on_the_first_reactants_atoms_e": 0.41, "spin_on_them": 0.72}]}], "rates": {"no_saddle": "The methods enter only by the reaction's free energy, so their agreement says nothing of the rate's error.", "°C": [100, 200, 300, 400], "log10_rate_constant_cm3_per_molecule_and_s": {"hard spheres": [-9.4, -9.4, -9.3, -9.3]}, "ωB97M-V_log10_chance_per_collision": [0.0, 0.0, 0.0, 0.0], "ωB97M-V_limited_at_300_°C_by": "the reactants' meeting, so this is only a ceiling, and the need to line up can make the real rate far lower"}, "run_times": ["search over shapes, conformers and spins, with the learned potential OrbMol-v2, 2 runs (26 to 27 atoms): 186 to 239 s each on 16 vCPUs (AMD EPYC).", "ωB97X-D3(BJ) relaxations and vibrations, and single points in four functionals, in PySCF, 2 runs (26 to 27 atoms): 5,240 to 9,373 s each on 8 vCPUs (Intel Xeon).", "ωB97X-D3(BJ) relaxations and vibrations, and single points in four functionals, in PySCF, 2 runs (1 to 2 atoms): 4 to 8 s each on 4 vCPUs (AMD EPYC).", "search over shapes, conformers and spins, with the learned potential OrbMol-v2 (2 atoms): 10 s on 4 vCPUs (AMD EPYC).", "search for a reaction's path, with the learned potential OrbMol-v2 (28 atoms): 1,731 s on 16 vCPUs (AMD EPYC).", "ωB97X-D3(BJ) single points along a path, in PySCF (28 atoms): 2,899 s on 16 vCPUs (AMD EPYC).", "ωB97X-D3(BJ) relaxation of a complex, its vibrations, and single points in four functionals, in PySCF (28 atoms): 4,519 s on 16 vCPUs (AMD EPYC)."]}